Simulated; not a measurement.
{"material": "Pmc2₁ ScAlN₂(010) [wurtzite (10-10)] on Fm-3m LaAs(100)", "family": "junctions of semiconductors and insulators", "design": {"substrate": "LaAs", "film": "ScAlN2", "fit": 1}, "method": "Our DFT code. r²SCAN+rVV10 with PAW at 480 eV and a dipole correction, on two stoichiometric slabs that meet at one interface, in vacuum. A metal's slab is about 12 Å thick, and another's about 18 to 22 Å, or less in the densest crystals. The learned potential PET-MAD, with D3, thins the strained film, relaxes each slab's far face, and searches the placings of a few stored endings. It moves a magnetic metal, and some other magnets, only as a whole, and those thin as a usual metal does. For up to three pairs of endings, DFT then relaxes up to 6 Å on each side of the interface, with the rest of the film rigid, and the same atoms of each slab alone. The values are those of the pair with the highest work of separation less the cost of its two cuts, which is the potential's less what the bare slabs gain in DFT. Band edges are the unstrained bulk crystals' in HSE06, plus spin–orbit shifts from r²SCAN in VASP where an element is as heavy as Cu (in a magnet, only with Se, Br, Te or I). They are lined up by the atoms' potentials in each slab's middle, and followed to the interface along any field there. Where a metal's carriers enter r²SCAN's own bands, they are read just behind the relaxed atoms. The crystals were relaxed once beforehand in VASP's r²SCAN+rVV10, and PET-MAD ranked their faces.", "check_against_measurements": {"summary": "The valence offsets were compared with published measurements on 103 pairs, whatever face was measured, and the conduction offsets on 40, many of them derived from measured gaps. They were 0.91 and 0.93 eV off (root mean square). Half of the valence offsets were within 0.38 eV, but 19 missed by over 1 eV, and the worst by 3.9 eV. Sorted afterwards, those with a face that is said to be made neutral by a partly filled plane, or with a warning of a field, did no better than predicting no change, and those with a gap of over 6 eV were about 1.2 eV off. The work and the dipole are unchecked. About a fifth of the library was added after this comparison: most of its magnets, ordered alloys and semimetals, every crystal of over 24 atoms, and those with Pr, Nd or a noble gas.", "properties": {"valence offset": {"bar": "missed, with a mean error in a change of 0.92 eV, against a bar of 0.35 and 1.76 for predicting no change", "least_change_taken_as_resolved": "0.95 eV"}, "conduction offset": {"bar": "missed, with a mean error in a change of 0.70 eV, against a bar of 0.35 and 1.42 for predicting no change", "least_change_taken_as_resolved": "0.95 eV"}}}, "known_limit": "Our DFT code often warns that a k-mesh, which is shifted off Γ, lacks the crystal's symmetry. For 107 bulk crystals with that warning, the HSE06 gaps were within 0.1 eV of VASP's. Its effect on the slabs is untested.", "no_result": "LaAs has no gap in HSE06 with spin–orbit coupling.", "run_times": ["r²SCAN+rVV10 potentials and edges of a bulk crystal in our DFT code, 2 runs (2 to 8 atoms): 4 to 5 s each on 16 vCPUs (AMD EPYC).", "HSE06 band edges of a bulk crystal in our DFT code, 2 runs (2 to 8 atoms): 5 s each on 16 vCPUs (AMD EPYC).", "structure search with the learned potential PET-MAD and D3 (272 atoms): 564 s on 16 vCPUs (AMD EPYC)."]}